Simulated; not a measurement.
{"property": "energy of slip along a plane", "host": "CdS", "host_structure": "wurtzite", "slip": "slip by 1/3[-1 2 -1 0] on (1 0 -1 0)", "condition": "−3% of normal strain", "series": ["The slip by 1/3[-1 2 -1 0] on (1 0 -1 0) in wurtzite CdS, by normal strain"], "definition": "It's the generalised stacking-fault energy: the excess over the perfect crystal, for each unit of area, as the crystal above a plane slips on that below. Its highest value is the unstable fault energy, and isn't a dislocation's Peierls barrier. On the straight path the atoms and the cell relax only along the normal. Its second half mirrors its first. No atom relaxes along the vector, and the plane keeps its smallest cell, so a lower route may exist. Where the plane has unlike gaps between its layers of atoms, the curve is for one of them, which the structure shows. The strain lies along the normal, with the plane's lattice held. Every functional's energy is at r²SCAN's constant normal stress, and counts the work done against that, which is most of the strain's effect, so their agreement on it says little.", "method": "r²SCAN, with plane waves and PAW, in a leaning periodic cell of 24 atoms with no vacuum, and one slip plane in its 21 Å. The learned potential PET-MAD mapped 165 shifts, up to 1.5 Å to either side of the straight path, in the unstrained neutral crystal. It found no route over 4% lower, and r²SCAN's top fell by under 2% when it was shaken and freed sideways. The plane waves faded out smoothly about a cutoff of 390 eV, with Gaussian smearing of 0.05 eV, and energies are taken to zero width. It was relaxed on 7×4×1 (generalised) k-points, and its energy is on 11×7×1 (generalised). The DFT code's search for lower electronic states ran on each final structure, and included magnetic ones. HSE06, PBEsol and LDA repeated the highest points as single points on r²SCAN's structures, at 300, 300 and 300 eV. The structures were scaled by 0.991 for PBEsol and 0.979 for LDA, which brings the pure host to that functional's own volume. HSE06 took the coarser mesh, and its energies add r²SCAN's change from that to the finer one. There is no spin–orbit coupling, and no vibration or temperature. Neighbours are listed out to 3.10 Å, or to 1.22 times the nearest one's distance if that is more.", "known_errors": "The energy of slip hasn't been checked against measurements. Cells half as long again moved six curves' tops by 0.3% on average. A search on a wider grid, with about four times the points, found no lower unbroken path for any of 20 curves drawn at random. The effect of strain or of carriers hasn't been checked against measurements.", "geometry_r2SCAN": {"vector_in_the_printed_cells_ang": [-4.164, 0.0, 0.0], "its_length_ang": 4.164, "gap_between_the_atomic_planes_ang": 2.324}, "straight_path": {"highest_energy_mJ_per_m2": {"r2SCAN": 578, "HSE06": 621, "PBEsol": 562, "LDA": 581}, "agreement": "The methods agree on the sign. They span 59, or 10% of their mean size.", "its_share_of_the_vector": 0.5, "steepest_slope_r2SCAN_GPa": 4.77, "curve_r2SCAN": {"share_of_the_vector": [0.062, 0.125, 0.188, 0.25, 0.312, 0.375, 0.438, 0.5], "energy_mJ_per_m2": [12.3, 50.0, 114, 207, 322, 444, 539, 578], "restoring_stress_GPa": [0.95, 1.95, 3.01, 4.04, 4.71, 4.42, 2.69, 0.0], "expansion_along_the_normal_ang": [0.0, -0.01, -0.02, -0.02, -0.01, 0.01, 0.04, 0.05], "gap_on_the_mesh_eV": [2.14, 2.09, 2.02, 1.93, 1.82, 1.72, 1.66, 1.54], "shortest_distance_across_the_plane_ang": ["Cd–S 2.52", "S–Cd 2.54", "Cd–S 2.56", "Cd–S 2.61", "S–Cd 2.69", "Cd–S 2.80", "S–Cd 2.96", "Cd–S 3.14"]}, "at_the_highest_point_r2SCAN": {"on_the_coarser_mesh_mJ_per_m2": 576, "nearest_inequivalent_atoms": [{"element": "Cd", "height_ang": -4.74, "neighbours_ang": "1 S at 2.509, 2 S at 2.516, 1 S at 2.526", "bader_charge_e": 0.94}, {"element": "S", "height_ang": -4.66, "neighbours_ang": "4 Cd at 2.525", "bader_charge_e": -0.94}, {"element": "S", "height_ang": -2.38, "neighbours_ang": "1 Cd at 2.509, 1 Cd at 2.526, 2 Cd at 2.556", "bader_charge_e": -0.92}, {"element": "Cd", "height_ang": -2.29, "neighbours_ang": "2 S at 2.526, 2 S at 2.585", "bader_charge_e": 0.93}, {"element": "Cd", "height_ang": -1.17, "neighbours_ang": "1 S at 2.529, 2 S at 2.556", "bader_charge_e": 0.97}, {"element": "S", "height_ang": -1.02, "neighbours_ang": "1 Cd at 2.529, 2 Cd at 2.585", "bader_charge_e": -0.98}], "cell_ang": [[4.164, 0.0, 0.0], [0.0, 6.765, 0.0], [-2.082, 0.0, 21.034]], "atoms_ang": ["Cd 0.000 6.752 1.182", "S 0.000 4.228 1.142", "S 2.082 0.845 2.316", "Cd 2.082 3.370 2.268", "Cd 2.082 6.752 4.691", "S 2.082 4.228 4.634", "S 0.000 0.845 5.832", "Cd 0.000 3.370 5.757", "Cd 0.000 6.752 8.207", "S 0.000 4.228 8.115", "S 2.082 0.845 9.476", "Cd 2.082 3.370 9.324", "Cd 0.000 6.752 11.664", "S 0.000 4.228 11.511", "S 2.082 0.845 12.872", "Cd 2.082 3.370 12.780", "Cd 2.082 6.752 15.231", "S 2.082 4.228 15.155", "S 0.000 0.845 16.353", "Cd 0.000 3.370 16.296", "Cd 0.000 6.752 18.719", "S 0.000 4.228 18.671", "S 2.082 0.845 19.846", "Cd 2.082 3.370 19.805"]}}, "perfect_crystal_r2SCAN": {"space_group": "P6_3mc (186)", "unstrained_cell_to_which_the_indices_refer": {"a_ang": 4.164, "b_ang": 4.164, "c_ang": 6.765, "alpha": 90.0, "beta": 90.0, "gamma": 120.0}, "bulk_modulus_at_fixed_shape_and_sites_GPa": 60, "unstrained_gap_eV": 1.64, "stress_xx_yy_zz_GPa_tension_positive": [-1.7, -1.5, -2.6], "atoms": [{"element": "Cd", "neighbours_ang": "3 S at 2.519, 1 S at 2.525", "bader_charge_e": 0.94}, {"element": "S", "neighbours_ang": "3 Cd at 2.519, 1 Cd at 2.525", "bader_charge_e": -0.94}]}, "run_times": ["r²SCAN relaxation of the perfect crystal, in the DFT code (4 atoms): 13 s on 8 vCPUs (AMD EPYC).", "a search of paths of slip on the learned potential PET-MAD (16 atoms): 38 s on 16 vCPUs (AMD EPYC).", "r²SCAN single points of the perfect crystal, in the DFT code (24 atoms): 239 s on 8 vCPUs (Intel Xeon).", "r²SCAN relaxations and single points along a slip, in the DFT code, 2 runs (24 atoms): 94 to 682 s each on 16 vCPUs (Intel Xeon 6975P-C).", "HSE06 single points on r²SCAN's structures, in the DFT code (24 atoms): 203 s on 16 vCPUs (Intel Xeon 6975P-C).", "PBEsol search for the perfect crystal's volume, in the DFT code (4 atoms): 5 s on 8 vCPUs (AMD EPYC).", "PBEsol single points on r²SCAN's structures, in the DFT code (24 atoms): 35 s on 16 vCPUs (AMD EPYC 9755).", "LDA search for the perfect crystal's volume, in the DFT code (4 atoms): 4 s on 8 vCPUs (AMD EPYC).", "LDA single points on r²SCAN's structures, in the DFT code (24 atoms): 37 s on 16 vCPUs (Intel Xeon 6975P-C)."]}